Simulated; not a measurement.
{"reaction": "Ru(CH3)Cp(CO)2 + HCl → RuCpCl(CO)2 + CH4", "what": "Protolysis in the gas: the Cl of HCl takes the place of CH3 on Ru, and that leaves with its H.", "abbreviations": {"Cp": "cyclopentadienyl, C5H5"}, "about": "One reaction of two uncharged molecules in the gas. The first is a precursor for atomic layer or chemical vapour deposition, a fragment of one or the product of its earlier exchanges, and the other a co-reactant, etchant, by-product or radical that it may meet. Such reactions run where doses overlap, and are only analogues of those on a surface. The reaction was listed by rule, so the same pair may react faster in another way, and its molecules may never have been made. Each is taken as a monomer, though some, such as BH3 and many of Al's, dimerise. Formulas show which atoms are joined, and no multiple bonds.", "method": {"program": "PySCF 2.15.1, in Gaussian basis sets with density fitting. Elements beyond Kr have scalar-relativistic core potentials, and lighter ones no relativity.", "search": "The learned potential OrbMol-v2 searched each molecule's shapes, conformers and spins. It sought the path from random guesses with the bonds half made, and by drawing the free molecules together, and followed each saddle down on both sides. Isomers of one complex are taken to interconvert freely.", "structures": "The lowest few forms of each molecule and the lowest path's saddles were relaxed in ωB97X-D3(BJ), in def2-TZVP with def2-SVP on C and H. So were that path's intermediates, and the reactants' complex and the deepest one where the potential binds them by over 34 kJ/mol, in one whole spin. That functional also gave the harmonic vibrations (by finite differences), the dipoles, the Mayer bond orders and the Hirshfeld charges, whose free atoms are spherical, spin-restricted Hartree–Fock ones.", "energies": "Single points on those structures in def2-TZVPD, with no counterpoise correction. ωB97M-V is the main method, and each molecule has the spin that is lowest in it. Open shells are unrestricted, and so is a singlet saddle, pair's complex or molecule with a partly filled d shell, where ωB97X-D3(BJ) finds that lower. Those states were tested for stability only in that functional, from which the others start. The d⁰ molecules of Cr, Ru and Os were tested too, unless a doubt says otherwise, but are taken as open shells only where all four functionals prefer that by 8 kJ/mol or more, since exact exchange favours it. Other singlet molecules are restricted and untested. r²SCAN has no exact exchange, and usually puts barriers too low. Spin–orbit coupling is left out, but for the levels of free O, OH and halogen atoms, which are from separate first-order PBE0 runs in our DFT code.", "thermal_terms": "Ideal gases at 1 bar, of rigid rotors with unscaled harmonic vibrations, each in one conformer. The entropy of modes under about 100 cm⁻¹ is damped by Grimme's formula. All the methods share these terms.", "rates": "Transition-state theory from the free reactants over each saddle, with Eckart's tunnelling. That is in series with their meeting, as hard spheres 5 Å across, and with the products' parting, by detailed balance with such a meeting (or for a single product, with its falling apart at kT/h). They're forward rates, in the limit of high pressure, with any complex in a steady state. An error of 10 kJ/mol changes one eightfold at 300 °C. The shared entropies' error can be tenfold too, and isn't in the spread."}, "known_errors": ["Against measurements on small molecules, ωB97M-V missed three of our five marks. Its reaction enthalpies are off by 7 kJ/mol on average (8%) in 27 cases with no transition metal, which passed, and by 20 (24%) in 14 with one, which missed. Its 16 rates of abstraction are off threefold on average, which passed. Its 12 other rates are off twentyfold, and their changes between like cases by 106%, which missed. The worst are its only two of transition metals: Ti(NMe2)4 with NH3 is ten million times too slow, for no known reason, and Fe(CO)4 with H2, which changes spin, 20,000 times too fast. Its 20 activation energies are off by 7 kJ/mol (42%), which missed. In that order CCSD(T), which lacks that Ti case, is off by 6%, 16%, elevenfold, eightfold and 21%. Four more cases have no calculated rate. Nearly all the rates are of silanes and germanes, and none is of Mo, W, Ru, Rh or Ir, nor of an exchange between centres, a silylation, an addition to an oxo or a transfer of O.", "In 47 random cases with a rate, most of them small, a separate search from other random starts gave one over ten times higher in 1 (2%), by 300,000 times, and over ten times lower in 2.", "DFT refines only the potential's lowest saddle for a stage, unless that fails. "], "molecules": {"Ru(CH3)Cp(CO)2": {"spin": "singlet", "reacting_bonds": ["Ru–C 2.12 Å, order 0.94"], "charges_e": ["Ru +0.33"], "dipole_D": 3.07, "symmetry_number": 1}, "HCl": {"spin": "singlet", "reacting_bonds": ["H–Cl 1.28 Å, order 0.99"], "dipole_D": 1.26, "symmetry_number": 1}, "RuCpCl(CO)2": {"spin": "singlet", "reacting_bonds": ["Ru–Cl 2.37 Å, order 0.89"], "charges_e": ["Ru +0.33"], "dipole_D": 5.83, "symmetry_number": 1}, "CH4": {"spin": "singlet", "reacting_bonds": ["H–C 1.10 Å, order 1.00"], "dipole_D": 0.0, "symmetry_number": 12}}, "reaction_enthalpy_at_298_K_kJ_mol": {"ωB97M-V": -102.9, "PW6B95-D3(BJ)": -104.6, "PBE0-D3(BJ)": -96.4, "r²SCAN-D4": -96.0, "range": "8.6 kJ/mol, 9% of their mean size", "signs": "agree"}, "of_which_zero_point_kJ_mol": 6.1, "reaction_entropy_at_298_K_J_mol_K": -1.2, "ωB97M-V_reaction_free_energy_at_1_bar_kJ_mol": {"100 °C": -102.3, "200 °C": -101.7, "300 °C": -100.9, "400 °C": -99.9}, "paths": [{"whole_spin": "singlet", "tries": 192, "path": "The lowest found. A lower one may exist.", "stages": [{"saddle_between": "the reactants' complex and an intermediate that of the reacting bonds has only the old Ru–C and the new H–C, by descents on the potential, whose saddle is like this one", "imaginary_mode_cm-1": "1097i", "enthalpy_over_the_free_reactants_at_298_K_kJ_mol": {"ωB97M-V": 80.9, "PW6B95-D3(BJ)": 83.0, "PBE0-D3(BJ)": 78.0, "r²SCAN-D4": 78.2, "range": "5.0 kJ/mol, 6% of their mean size", "signs": "agree"}, "of_which_zero_point_kJ_mol": -1.4, "entropy_at_298_K_J_mol_K": -137.2, "parting": ["Ru–C 2.30 Å, order 0.60", "H–Cl 1.77 Å, order 0.42"], "forming": ["Ru–Cl 3.36 Å, order 0.11", "H–C 1.35 Å, order 0.41"], "other_bonds_between_the_two": ["Ru–H 2.03 Å, order 0.15"], "charge_on_the_first_reactants_atoms_e": 0.42, "structure_Å": "Ru 0.00 0.00 0.00; C -1.72 -0.88 -1.26; H -1.32 -1.03 -2.27; H -2.44 -1.69 -1.08; H -2.30 0.05 -1.20; C -1.16 1.28 1.39; H -2.03 1.88 1.11; C 0.20 1.71 1.38; H 0.56 2.69 1.06; C 1.02 0.64 1.85; H 2.10 0.67 1.97; C 0.15 -0.46 2.19; H 0.44 -1.45 2.53; C -1.18 -0.06 1.90; H -2.05 -0.71 1.99; C 1.28 -1.30 -0.57; O 2.09 -2.04 -0.88; C 0.33 1.07 -1.51; O 0.53 1.77 -2.39; Cl -0.96 -3.17 0.57; H -1.14 -1.65 -0.31"}, {"no_saddle_in_DFT": "The potential has one between an intermediate that of the reacting bonds has only the old Ru–C and the new H–C and the products' complex. DFT converged one from it, but its descents didn't reach those minima.", "electronic_energy_of_the_potentials_saddle_over_the_free_reactants_kJ_mol": {"ωB97M-V": 58.9, "PW6B95-D3(BJ)": 53.7, "PBE0-D3(BJ)": 66.3, "r²SCAN-D4": 65.4, "range": "12.6 kJ/mol, 21% of their mean size", "signs": "agree"}}]}], "rates": {"°C": [100, 200, 300, 400], "log10_rate_constant_cm3_per_molecule_and_s": {"ωB97M-V": [-24.6, -22.2, -20.6, -19.4], "PW6B95-D3(BJ)": [-24.9, -22.4, -20.8, -19.6], "PBE0-D3(BJ)": [-24.2, -21.9, -20.3, -19.2], "r²SCAN-D4": [-24.2, -21.9, -20.3, -19.2], "range": [0.7, 0.5, 0.5, 0.4]}, "ωB97M-V_log10_chance_per_collision": [-15.2, -12.8, -11.3, -10.1], "ωB97M-V_limited_at_300_°C_by": "a saddle", "ωB97M-V_tunnelling_factor_at_the_highest_saddle": [2.4, 1.7, 1.4, 1.3]}, "doubts": ["Some of these results are doubtful; see the notes after them."], "notes_on_the_results": {"doubts": ["A stage of the singlet path has no saddle in DFT, and its rate takes that stage to be no bottleneck."]}, "run_times": ["search over shapes, conformers and spins, with the learned potential OrbMol-v2, 4 runs (2 to 19 atoms): 9 to 166 s each on 4 vCPUs (AMD EPYC, Intel Xeon).", "ωB97X-D3(BJ) relaxations and vibrations, and single points in four functionals, in PySCF, 2 runs (16 to 19 atoms): 2,860 to 3,258 s each on 8 vCPUs (AMD EPYC, Intel Xeon).", "ωB97X-D3(BJ) relaxations and vibrations, and single points in four functionals, in PySCF, 2 runs (2 to 5 atoms): 8 to 15 s each on 4 vCPUs (AMD EPYC).", "search for a reaction's path, with the learned potential OrbMol-v2, 2 runs (21 atoms): 1,203 to 1,230 s each on 16 vCPUs (AMD EPYC).", "ωB97X-D3(BJ) saddle search and vibrations, and single points in four functionals, in PySCF, 2 runs (21 atoms): 2,270 to 7,011 s each on 16 vCPUs (AMD EPYC).", "ωB97X-D3(BJ) relaxation of a complex, in PySCF (21 atoms): 929 s on 16 vCPUs (AMD EPYC)."]}